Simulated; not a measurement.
{"series": "Adsorption of compounds of Ti on 4H-SiC(0001), with one OH on each top Si atom", "what_changes": "the ligands", "about": "These values are gathered from the members' own records, and the series may have further members that aren't given here. A pair of members is compared in the methods that have both. The methods disagree on it if two put it in opposite orders, each by more than any stated margin, and it's otherwise too close to tell if one is within that margin. Signs are counted likewise. A percentage is null where the mean size is within the margin. Agreement between methods doesn't show that they're right.", "quantities": [{"quantity": "adsorption energy, in eV", "methods_and_checks": ["Plane-wave PAW DFT, with one adsorbate in a periodic slab's cell. A learned potential proposed the poses, r²SCAN+rVV10 relaxed the best, and the other functionals took its lowest structure, which they relaxed again on metals and left as it was elsewhere, so another form may be lower in them. Each value is for the lowest structure found in which the adsorbate stays whole, counted from the clean slab and the free adsorbate, and is negative for binding. A member that reacted in every start, or in effect in its lowest structure, is missing. Reactions weren't searched for and no barrier was calculated, so a member with no remark on a lower product may be only metastable too. Members can also differ in their cell, as each one's coverage shows, and unlike surfaces in their slab's thickness and in how fully they're ended."], "members": [{"member": "TiCl4", "note": "1.0 per nm²; no bond to the surface; its class is unchecked against measurements", "r²SCAN+rVV10": -0.4, "rev-vdW-DF2": -0.34, "RPBE-D3": -0.39, "HSE06-D3": -0.5, "ωB97M-V": -0.44}, {"member": "Ti(NMe2)4", "note": "1.0 per nm²; no bond to the surface; its class is unchecked against measurements", "r²SCAN+rVV10": -0.74, "rev-vdW-DF2": -0.61, "RPBE-D3": -0.7, "HSE06-D3": -0.75, "ωB97M-V": -0.82}, {"member": "Ti(OiPr)4", "note": "0.6 per nm²; hydrogen-bonded; its class is unchecked against measurements", "r²SCAN+rVV10": -1.15, "rev-vdW-DF2": -0.99, "RPBE-D3": -0.99, "HSE06-D3": -1.17, "ωB97M-V": -1.25}], "agreement": {"margin": 0.05, "all methods": {"on_each_member's_sign": {"agree": 3, "disagree": 0}, "on_each_pair's_order": {"agree": 3, "disagree": 0}}, "rev-vdW-DF2 against r²SCAN+rVV10": {"on_each_member's_sign": {"agree": 3, "disagree": 0}, "on_each_pair's_order": {"agree": 3, "disagree": 0}, "mean_difference": 0.117, "mean_absolute_difference_as_percent_of_the_mean_size": 15.3, "mean_absolute_difference_in_changes_between_members_as_percent_of_their_mean_size": 13.3}, "RPBE-D3 against r²SCAN+rVV10": {"on_each_member's_sign": {"agree": 3, "disagree": 0}, "on_each_pair's_order": {"agree": 3, "disagree": 0}, "mean_difference": 0.07, "mean_absolute_difference_as_percent_of_the_mean_size": 9.2, "mean_absolute_difference_in_changes_between_members_as_percent_of_their_mean_size": 20.0}, "HSE06-D3 against r²SCAN+rVV10": {"on_each_member's_sign": {"agree": 3, "disagree": 0}, "on_each_pair's_order": {"agree": 3, "disagree": 0}, "mean_difference": -0.0433, "mean_absolute_difference_as_percent_of_the_mean_size": 5.7, "mean_absolute_difference_in_changes_between_members_as_percent_of_their_mean_size": 12.0}, "ωB97M-V against r²SCAN+rVV10": {"on_each_member's_sign": {"agree": 3, "disagree": 0}, "on_each_pair's_order": {"agree": 3, "disagree": 0}, "mean_difference": -0.0733, "mean_absolute_difference_as_percent_of_the_mean_size": 9.6, "mean_absolute_difference_in_changes_between_members_as_percent_of_their_mean_size": 8.0}}}]}